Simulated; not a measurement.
{"formula": "Ni3Ga2Te2", "space_group": "R-3m", "property": "plasma frequency and Fermi velocity", "method": {"name": "r²SCAN", "program": "The DFT code and BoltzTraP2 26.3.1", "known_error": "In our tests on 28 metals, its plasma frequencies missed the measured ones by 13% in the median and were mostly too high, most of all in the magnets Fe and FeSn, at 1.7 and 2.6 times the measured."}, "notes": ["BoltzTraP2 interpolated the bands from 595 irreducible k-points. The sums over the Fermi surface are at 300 K, without spin–orbit coupling. The plasma frequency is Drude's, unscreened. All electrons are taken to have one mean free path λ, which isn't calculated. Correlations that make electrons heavier are left out.", "These are the figures of the magnetic order that is given, and can change much with that order."], "caution": "The crystal's structure or ground state is in some doubt; see the notes after the results.", "structure": {"cell": {"a": 4.924, "c": 20.271}, "sites": [["Ni", "9d", 0.5, 0, 0.5], ["Ga", "3a", 0, 0, 0], ["Ga", "3b", 0, 0, 0.5], ["Te", "6c", 0, 0, 0.2681]], "relaxed_in": "r²SCAN", "starting_structure": "a guess, made by putting other elements into a known structure and scaling its cell"}, "values": {"plasma_frequency_eV": 2.22, "rms_fermi_velocity_1e5_m_per_s": 2.94, "resistivity_times_mean_free_path_1e-16_ohm_m2": 31.3, "lowest_plasma_frequency_eV": 2.03, "highest_plasma_frequency_eV": 2.57, "resistivity_times_mean_free_path_along_best_axis_1e-16_ohm_m2": 24.7, "resistivity_times_mean_free_path_along_worst_axis_1e-16_ohm_m2": 36.1}, "ground_state": {"method": "r²SCAN", "program": "dft", "energy_above_hull_meV_per_atom": 300, "magnetic_order": "antiferromagnetic"}, "notes_on_the_results": {"notes": ["The plasma frequency is 2.03 eV in the ab plane and 2.57 along c, with a root mean square of 2.22. On their own k-mesh, these sums have 0.44 states per eV and atom at the Fermi level.", "The resistivity times λ is 36.1 × 10⁻¹⁶ Ω m² in the ab plane and 24.7 along c, with a harmonic mean of 31.3.", "The remaining notes are on the crystal's structure and ground state.", "The crystal's relaxation moved far from the starting structure.", "Only some starts reach its moments, and DFT often gives such a metal moments that the real one lacks, so this one's may not be real."]}, "run_times": {"this_property": ["r²SCAN single point with band energies, 8 runs (14 atoms, 400 k-points, spin-polarised): from 23 s (bands at 42 k-points) to 81 s (bands at 320 k-points) on 16 vCPUs (AMD EPYC), summing to 7.5 min.", "BoltzTraP2, band interpolation and Boltzmann transport, 4 runs (14 atoms, 24 bands): from 4 s (42 irreducible k-points) to 7 s (256 irreducible k-points) on 4 vCPUs (Intel Xeon), summing to 21 s.", "Together these used 2.0 vCPU-hours."]}}